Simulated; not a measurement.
{"material": "Pnma ZrGe(010) on Cmc2₁ Si₂N₂O(110)", "family": "metals on semiconductors and insulators", "design": {"substrate": "Si2N2O", "film": "ZrGe", "fit": 1}, "method": "One abrupt interface between two stoichiometric slabs in vacuum, at 0 K, with the film strained to the substrate. Indices are on the axes of each space group's standard setting. Each crystal was relaxed beforehand in r²SCAN+rVV10 in VASP. The learned potential PET-MAD ranked its faces and endings, and with D3 chose the arrangement, and but for magnetic metals and some other magnets set the film's thinning and inner displacements and each slab's far face, which DFT holds as they are. r²SCAN+rVV10 in our DFT code (PAW, 480 eV, dipole correction) relaxed up to 6 Å on each side of the interface, and the same atoms of each slab alone, for up to three pairs of endings. The values are those of the pair with the highest work of separation less the cost of its two cuts, which is the potential's less what the bare slabs gain in DFT. Band edges are those of the unstrained bulk crystals in HSE06, plus any spin–orbit shift from r²SCAN in VASP, lined up by the atoms' potentials in each slab's middle, and followed to the interface along any field there.", "check_against_measurements": {"summary": "The barriers were compared with published measurements on 249 pairs, whatever face was measured and with a pair's two barriers related by its measured gap, and were 0.45 eV off for electrons and 0.53 for holes (root mean square), with the largest misses on wide gaps. Their differences between two substrates under one metal beat predicting none, though for electrons only narrowly without the gaps of over 5 eV, but those between two metals on one substrate didn't: they were 0.44 eV off against 0.38, though 70% of those measured at 0.2 eV or more had the right sign. The works were compared with those of 62 pairs, mostly from liquid drops on ceramics or glass and then raised by 28% (the median by which the solid metals' calculated surface energies exceed their liquids' measured surface tensions), and were 0.76 J/m² too high on average, most of all on nitrides, SiC and diamond, and their differences were worse than predicting none (1.04 against 0.54 J/m²). The dipole is unchecked. Where two metals' barriers were calculated to differ by 0.65 eV or more, the measured difference was typically a third of that, so a ranking of metals is the calculation's, and may not hold in real contacts. The 25 electron barriers that were calculated at 0.6 eV or less, with 1.5 eV or more for holes, were 0.5 eV too low on average. About a fifth of the library was added after this comparison: most of its magnets, ordered alloys and semimetals, every crystal of over 24 atoms, and those with Pr, Nd or a noble gas. Eleven electron barriers with those metals, seven of them Cr's, were then 0.77 eV off, or 0.43 without Cr on BN, which was 2.2 eV too low. Three more were stopped unfinished.", "properties": {"electron barrier": {"bar": "missed, with an error in a change of substrate of 0.63 eV, against a bar of 0.40 and 1.31 for predicting no change", "least_change_taken_as_resolved": "0.65 eV"}, "hole barrier": {"bar": "missed, with an error in a change of substrate of 0.80 eV, against a bar of 0.40 and 1.71 for predicting no change", "least_change_taken_as_resolved": "0.8 eV"}}, "failed": {"a barrier's change between two metals on one substrate": "an error of 0.44 eV, against a bar of 0.40 and 0.38 for predicting no change", "work of separation": "an error in a change of 1.04 J/m², against a bar of 0.45 and 0.54 for predicting no change"}}, "known_limit": "Against measurements of liquid metals on crystals with a gap, this method's works of separation did worse than predicting no change. They are those of ideal, clean faces, and can be many times the measured ones, above all on diamond, SiC and nitrides.", "warnings": ["Nothing tests how far the two crystals would react in time, or whether this interface could be grown. Other faces, endings or oxygen contents can give very different values."], "substrate": {"formula": "Si2N2O", "space_group": "Cmc2_1", "lattice_lengths_A": [8.874, 5.489, 4.849], "face": "(110)", "cells_in_the_ending": 1, "outer_planes_before_relaxing": "SiN, O at 0.6 Å, N at 1.2 Å, Si₂ at 1.6 Å", "on_the_relaxed_bare_face": "each element's outermost atom lies at a depth of 0.0 Å for N, 0.4 Å for Si and 0.5 Å for O", "hse06_gap_eV": 6.65, "r2scan_rvv10_gap_without_spin_orbit_coupling_eV": 5.54, "spin_orbit_coupling_included": false, "bare_ionisation_energy_eV": 7.83, "bare_electron_affinity_eV": 1.18}, "film": {"formula": "ZrGe", "space_group": "Pnma", "lattice_lengths_A": [7.081, 3.903, 5.399], "face": "(010)", "cells_in_the_ending": 1, "outer_planes_before_relaxing": "Zr₂Ge₂, Zr₂Ge₂ at 2.0 Å", "on_the_relaxed_bare_face": "each element's outermost atom lies at a depth of 0.0 Å for Ge and 0.3 Å for Zr", "note": "The lattice lengths are the unstrained crystal's, and the bare levels the strained film's.", "bare_work_function_eV": 3.56}, "fit": "2 cells of ZrGe(010) on 3 of Si₂N₂O(110), with [001] along [1-10], in 75.9 Å² and 168 atoms; the film is strained by +2.7% and −3.4% in the plane and +0.1% along its normal", "values": {"electron_barrier_eV": 3.69, "hole_barrier_eV": 2.96, "work_of_separation_J_per_m2": 1.92, "shortest_distance_across_A": 2.09, "interface_dipole_eV": -1.3}, "standard_errors": {}, "definitions": {"electron_barrier_eV": "The substrate's conduction edge less the Fermi level.", "hole_barrier_eV": "The Fermi level less the substrate's valence edge.", "work_of_separation_J_per_m2": "The energy to part the interface into two relaxed slabs, with the film still strained.", "shortest_distance_across_A": "The shortest distance between an atom of the substrate and one of the film.", "interface_dipole_eV": "How far joining raises the film's levels against the substrate's, from where a common vacuum level puts them."}, "search": ["the learned potential PET-MAD, with D3's dispersion, relaxed 64 placings of 2 pairs of endings, and has a work of separation of 2.00 J/m² for this one", "Si₂N₂O ends, before relaxing and in one cell of its face, in SiN, O at 0.6 Å, N at 1.2 Å, Si₂ at 1.6 Å", "ZrGe ends, before relaxing and in one cell of its face, in Zr₂Ge₂, Zr₂Ge₂ at 2.0 Å"], "other_endings": ["in the same DFT with ZrGe ending in ZrGe, Zr₂Ge₂ at 2.0 Å (the cut goes through a plane of Zr₂Ge₂, and leaves it partly filled, with ZrGe), which ranks 0.61 J/m² behind: electron barrier 3.42 eV, hole barrier 3.23 eV, dipole −0.86 eV and work of separation 1.50 J/m², with a bare work function of 3.73 eV for ZrGe and Ge–N nearest across (its joined cell's furthest atom, of Zr, moved 0.90 Å)"], "bonding": "shortest distance across 2.09 Å (Zr–N, the film's atom first); contacts within 1.17 times their covalent radii and 0.7 Å of both atoms' shortest: Zr–N 4.0 per nm² at 2.09–2.21 Å, Ge–Si 1.3 per nm² at 2.42 Å, Zr–Si 4.0 per nm² at 2.69–2.92 Å", "structure": {"cell_A": [[0.0, 5.217, 0.0], [-14.547, 0.0, 0.0], [0.0, 0.0, 43.2]], "symbols": "N Si O N Si Si N O Si N N Si O N Si Si N O Si N N Si O N Si Si N O Si N N Si O N Si Si N O Si N N Si O N Si Si N O Si N N Si O N Si Si N O Si N N Si O N Si Si N O Si N N Si O N Si Si N O Si N N Si O N Si Si N O Si N N Si O N Si Si N O Si N N Si O N Si Si N O Si N N Si O N Si Si N O Si N Zr Zr Ge Ge Zr Zr Ge Ge Zr Zr Ge Ge Zr Zr Ge Ge Zr Zr Ge Ge Zr Zr Ge Ge Zr Zr Ge Ge Zr Zr Ge Ge Zr Zr Ge Ge Zr Zr Ge Ge Zr Zr Ge Ge Zr Zr Ge Ge", "substrate_atoms": 120, "positions_from_the_learned_potential_A": [[-8.97, 2.26, 7.07], [-7.47, 2.62, 7.49], [-6.88, 4.1, 7.6], [-6.52, 1.46, 8.23], [-4.82, 1.68, 8.47], [-7.27, 0.01, 8.75], [-8.95, 0.19, 9.04], [-9.48, 2.77, 9.71], [-4.85, 4.31, 10.16], [-6.53, 4.71, 10.22], [-8.95, 4.51, 11.7], [-7.28, 4.88, 11.76], [-7.02, 1.17, 12.29], [-6.52, 3.77, 12.85], [-4.85, 4.01, 13.17], [-7.27, 2.33, 13.41], [-8.95, 2.56, 13.72], [-9.44, 5.16, 14.28], [-4.85, 1.45, 14.82], [-6.52, 1.84, 14.88], [-8.95, 1.61, 16.36], [-7.27, 1.99, 16.43], [-7.02, 3.5, 16.96], [-6.52, 0.89, 17.52], [-4.85, 1.12, 17.84], [-7.27, 4.66, 18.08], [-8.95, 4.89, 18.39], [-9.44, 2.27, 18.95], [-4.84, 3.79, 19.48], [-6.52, 4.18, 19.53], [-8.95, 3.92, 21.0], [-7.28, 4.32, 21.06], [-6.94, 0.57, 21.65], [-6.52, 3.2, 22.09], [-4.88, 3.5, 22.45], [-7.18, 1.76, 22.71], [-8.88, 1.87, 22.94], [-9.29, 4.43, 23.56], [-4.81, 1.0, 24.19], [-6.44, 1.58, 24.24], [-4.12, 2.26, 7.07], [-2.62, 2.62, 7.49], [-2.03, 4.1, 7.6], [-1.67, 1.46, 8.23], [-14.52, 1.68, 8.47], [-2.42, 0.01, 8.75], [-4.1, 0.19, 9.04], [-4.63, 2.77, 9.71], [-0.0, 4.31, 10.16], [-1.68, 4.71, 10.22], [-4.1, 4.51, 11.7], [-2.43, 4.88, 11.76], [-2.17, 1.17, 12.29], [-1.68, 3.77, 12.85], [-0.0, 4.01, 13.17], [-2.43, 2.33, 13.41], [-4.1, 2.56, 13.72], [-4.59, 5.16, 14.28], [-0.0, 1.45, 14.82], [-1.68, 1.84, 14.88], [-4.1, 1.61, 16.36], [-2.43, 1.99, 16.43], [-2.17, 3.5, 16.96], [-1.68, 0.89, 17.52], [-0.0, 1.12, 17.84], [-2.43, 4.66, 18.08], [-4.1, 4.89, 18.39], [-4.59, 2.27, 18.95], [-14.54, 3.77, 19.5], [-1.66, 4.19, 19.55], [-4.08, 3.98, 21.0], [-2.41, 4.35, 21.09], [-2.15, 0.64, 21.64], [-1.65, 3.23, 22.19], [-14.54, 3.44, 22.55], [-2.47, 1.82, 22.73], [-4.13, 2.07, 22.97], [-4.78, 4.72, 23.51], [-0.22, 0.88, 24.21], [-1.83, 1.37, 24.25], [-13.82, 2.26, 7.07], [-12.32, 2.62, 7.49], [-11.73, 4.1, 7.6], [-11.37, 1.46, 8.23], [-9.67, 1.68, 8.47], [-12.12, 0.01, 8.75], [-13.8, 0.19, 9.04], [-14.33, 2.77, 9.71], [-9.7, 4.31, 10.16], [-11.38, 4.71, 10.22], [-13.8, 4.51, 11.7], [-12.13, 4.88, 11.76], [-11.87, 1.17, 12.29], [-11.37, 3.77, 12.85], [-9.7, 4.01, 13.17], [-12.12, 2.33, 13.41], [-13.8, 2.56, 13.72], [-14.29, 5.16, 14.28], [-9.7, 1.45, 14.82], [-11.37, 1.84, 14.88], [-13.8, 1.61, 16.36], [-12.12, 1.99, 16.43], [-11.87, 3.5, 16.96], [-11.37, 0.89, 17.52], [-9.7, 1.12, 17.84], [-12.12, 4.66, 18.08], [-13.8, 4.89, 18.39], [-14.29, 2.27, 18.95], [-9.71, 3.79, 19.47], [-11.38, 4.19, 19.59], [-13.77, 3.81, 21.06], [-12.12, 4.26, 21.16], [-12.03, 0.54, 21.82], [-11.35, 3.12, 22.24], [-9.66, 3.31, 22.44], [-12.08, 1.7, 22.98], [-13.75, 2.11, 23.45], [-14.31, 4.71, 23.53], [-9.53, 0.73, 24.03], [-11.15, 1.19, 24.33], [-2.07, 3.85, 35.84], [-5.7, 0.08, 35.83], [-1.01, 1.25, 36.12], [-4.65, 2.69, 36.13], [-6.7, 2.6, 34.07], [-3.06, 1.34, 34.07], [-7.73, 5.09, 34.04], [-4.09, 4.06, 34.04], [-2.08, 3.96, 32.11], [-5.72, 5.2, 32.11], [-1.08, 1.47, 32.12], [-4.72, 2.47, 32.11], [-6.7, 2.58, 30.14], [-3.07, 1.36, 30.14], [-7.71, 5.07, 30.15], [-4.1, 4.08, 30.14], [-2.11, 4.02, 28.16], [-5.77, 5.19, 28.15], [-1.07, 1.56, 28.19], [-4.7, 2.46, 28.14], [-6.64, 2.53, 26.1], [-2.94, 1.32, 26.14], [-8.03, 5.11, 26.14], [-4.16, 3.97, 26.17], [-9.34, 3.85, 35.84], [-12.98, 0.08, 35.83], [-8.29, 1.25, 36.12], [-11.92, 2.69, 36.13], [-13.97, 2.6, 34.07], [-10.34, 1.34, 34.07], [-0.46, 5.09, 34.04], [-11.36, 4.06, 34.04], [-9.36, 3.96, 32.11], [-13.0, 5.2, 32.11], [-8.35, 1.47, 32.12], [-11.99, 2.47, 32.11], [-14.01, 2.62, 30.24], [-10.31, 1.35, 30.19], [-0.47, 5.1, 30.18], [-11.32, 4.09, 30.25], [-9.42, 3.94, 28.27], [-12.94, 0.02, 28.39], [-8.35, 1.47, 28.12], [-12.04, 2.54, 28.34], [-13.88, 2.64, 26.32], [-10.58, 1.31, 26.41], [-0.22, 5.19, 26.43], [-11.47, 3.94, 26.32]], "relaxed_positions_A": [[-8.97, 2.26, 7.07], [-7.47, 2.62, 7.49], [-6.88, 4.1, 7.6], [-6.52, 1.46, 8.23], [-4.82, 1.68, 8.47], [-7.27, 0.01, 8.75], [-8.95, 0.19, 9.04], [-9.48, 2.77, 9.71], [-4.85, 4.31, 10.16], [-6.53, 4.71, 10.22], [-8.95, 4.51, 11.7], [-7.28, 4.88, 11.76], [-7.02, 1.17, 12.29], [-6.52, 3.77, 12.85], [-4.85, 4.01, 13.17], [-7.27, 2.33, 13.41], [-8.95, 2.56, 13.72], [-9.44, 5.16, 14.28], [-4.85, 1.45, 14.82], [-6.52, 1.84, 14.88], [-8.95, 1.61, 16.36], [-7.27, 1.99, 16.43], [-7.02, 3.5, 16.96], [-6.52, 0.89, 17.52], [-4.85, 1.12, 17.84], [-7.27, 4.66, 18.08], [-8.95, 4.89, 18.39], [-9.44, 2.27, 18.95], [-4.84, 3.79, 19.48], [-6.52, 4.17, 19.53], [-8.95, 3.94, 21.0], [-7.28, 4.34, 21.06], [-6.93, 0.59, 21.63], [-6.52, 3.23, 22.09], [-4.87, 3.51, 22.45], [-7.18, 1.78, 22.7], [-8.88, 1.89, 22.94], [-9.26, 4.44, 23.57], [-4.82, 1.0, 24.19], [-6.45, 1.58, 24.23], [-4.12, 2.26, 7.07], [-2.62, 2.62, 7.49], [-2.03, 4.1, 7.6], [-1.67, 1.46, 8.23], [-14.52, 1.68, 8.47], [-2.42, 0.01, 8.75], [-4.1, 0.19, 9.04], [-4.63, 2.77, 9.71], [-0.0, 4.31, 10.16], [-1.68, 4.71, 10.22], [-4.1, 4.51, 11.7], [-2.43, 4.88, 11.76], [-2.17, 1.17, 12.29], [-1.68, 3.77, 12.85], [-0.0, 4.01, 13.17], [-2.43, 2.33, 13.41], [-4.1, 2.56, 13.72], [-4.59, 5.16, 14.28], [-0.0, 1.45, 14.82], [-1.68, 1.84, 14.88], [-4.1, 1.61, 16.36], [-2.43, 1.99, 16.43], [-2.17, 3.5, 16.96], [-1.68, 0.89, 17.52], [-0.0, 1.12, 17.84], [-2.43, 4.66, 18.08], [-4.1, 4.89, 18.39], [-4.59, 2.27, 18.95], [-14.54, 3.77, 19.5], [-1.66, 4.18, 19.55], [-4.08, 3.99, 21.0], [-2.41, 4.36, 21.09], [-2.14, 0.65, 21.64], [-1.66, 3.24, 22.19], [-14.54, 3.44, 22.55], [-2.47, 1.82, 22.73], [-4.13, 2.06, 22.96], [-4.74, 4.7, 23.54], [-0.22, 0.87, 24.23], [-1.83, 1.37, 24.25], [-13.82, 2.26, 7.07], [-12.32, 2.62, 7.49], [-11.73, 4.1, 7.6], [-11.37, 1.46, 8.23], [-9.67, 1.68, 8.47], [-12.12, 0.01, 8.75], [-13.8, 0.19, 9.04], [-14.33, 2.77, 9.71], [-9.7, 4.31, 10.16], [-11.38, 4.71, 10.22], [-13.8, 4.51, 11.7], [-12.13, 4.88, 11.76], [-11.87, 1.17, 12.29], [-11.37, 3.77, 12.85], [-9.7, 4.01, 13.17], [-12.12, 2.33, 13.41], [-13.8, 2.56, 13.72], [-14.29, 5.16, 14.28], [-9.7, 1.45, 14.82], [-11.37, 1.84, 14.88], [-13.8, 1.61, 16.36], [-12.12, 1.99, 16.43], [-11.87, 3.5, 16.96], [-11.37, 0.89, 17.52], [-9.7, 1.12, 17.84], [-12.12, 4.66, 18.08], [-13.8, 4.89, 18.39], [-14.29, 2.27, 18.95], [-9.71, 3.79, 19.47], [-11.38, 4.2, 19.59], [-13.77, 3.82, 21.06], [-12.12, 4.27, 21.17], [-12.01, 0.55, 21.82], [-11.35, 3.14, 22.25], [-9.66, 3.33, 22.45], [-12.07, 1.72, 22.97], [-13.76, 2.1, 23.43], [-14.3, 4.7, 23.54], [-9.53, 0.75, 24.03], [-11.14, 1.21, 24.33], [-2.1, 3.84, 35.89], [-5.73, 0.08, 35.89], [-1.04, 1.24, 36.18], [-4.68, 2.68, 36.18], [-6.72, 2.59, 34.13], [-3.09, 1.33, 34.13], [-7.76, 5.09, 34.09], [-4.12, 4.05, 34.09], [-2.11, 3.95, 32.16], [-5.75, 5.19, 32.16], [-1.11, 1.46, 32.17], [-4.74, 2.46, 32.17], [-6.71, 2.56, 30.18], [-3.09, 1.34, 30.19], [-7.73, 5.06, 30.19], [-4.13, 4.07, 30.2], [-2.14, 3.96, 28.26], [-5.79, 5.16, 28.2], [-1.11, 1.5, 28.24], [-4.71, 2.43, 28.2], [-6.63, 2.46, 26.11], [-2.97, 1.33, 26.15], [-7.98, 5.06, 26.2], [-4.13, 3.92, 26.24], [-9.37, 3.84, 35.89], [-13.0, 0.08, 35.89], [-8.31, 1.24, 36.18], [-11.95, 2.68, 36.18], [-14.0, 2.59, 34.13], [-10.36, 1.33, 34.13], [-0.48, 5.09, 34.09], [-11.39, 4.05, 34.09], [-9.38, 3.95, 32.16], [-13.02, 5.19, 32.16], [-8.38, 1.46, 32.17], [-12.02, 2.46, 32.17], [-14.02, 2.59, 30.27], [-10.32, 1.33, 30.24], [-0.49, 5.09, 30.23], [-11.36, 4.06, 30.29], [-9.44, 3.93, 28.3], [-12.98, 0.02, 28.41], [-8.38, 1.45, 28.17], [-12.03, 2.52, 28.39], [-13.91, 2.61, 26.42], [-10.59, 1.32, 26.43], [-0.28, 5.13, 26.45], [-11.49, 3.93, 26.38]], "largest_force_eV_per_A": 0.034}, "run_times": ["structure search with the learned potential PET-MAD and D3 (168 atoms): 508 s on 16 vCPUs (AMD EPYC).", "r²SCAN+rVV10 potentials and edges of a bulk crystal in our DFT code (10 atoms): 12 s on 16 vCPUs (AMD EPYC).", "HSE06 band edges of a bulk crystal in our DFT code (10 atoms): 7 s on 16 vCPUs (AMD EPYC).", "r²SCAN+rVV10 relaxation of a slab in our DFT code, 5 runs (48 to 168 atoms): 52 to 647 s each on 16 vCPUs (Intel Xeon).", "r²SCAN+rVV10 single point of a slab in our DFT code, 5 runs (48 to 168 atoms): 28 to 158 s each on 16 vCPUs (AMD EPYC, Intel Xeon)."]}